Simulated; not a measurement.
{"series": "Ordered monolayers: R–NH₂ → RNH₂*; bare Re(0001); 3.81 molecules per nm²", "what_changes": "the tail", "about": "These values are gathered from the members' own records, and the series may have further members that aren't given here. A pair of members is compared in the methods that have both. The methods disagree on it if two put it in opposite orders, each by more than any stated margin, and it's otherwise too close to tell if one is within that margin. Signs are counted likewise. A percentage is null where the mean size is within the margin. Agreement between methods doesn't show that they're right.", "quantities": [{"quantity": "the energy of the equation, per molecule, in eV", "methods_and_checks": ["Plane-wave PAW DFT in VASP 6.6.1, at 0 K with no vibrations. rev-vdW-DF2 relaxed the structures, and r²SCAN+rVV10, optB88-vdW and BEEF-vdW are single points on those. These calculations missed our marks against measured monolayers, as their changes of work function are off by 69 to 87%, mostly too negative, and their energies are unchecked. A second, harder search of 55 random layers found a packing over 0.1 eV lower for 3 of them, by up to 0.3 eV (16%). It moved their changes of work function, which depend strongly on the packing, by about 0.14 eV (12%) on average, and by up to 1.6 eV."], "members": [{"member": "R = butyl", "rev-vdW-DF2": -1.34, "r²SCAN+rVV10": -1.44, "optB88-vdW": -1.43, "BEEF-vdW": -0.89}, {"member": "R = phenyl", "note": "Not every molecule has a bond to the face, going by distances. A ring has leant over, and binds the metal through its own carbons, so its values are unlike an upright layer's, which in BEEF-vdW is often the lower.", "rev-vdW-DF2": -1.58, "r²SCAN+rVV10": -1.79, "optB88-vdW": -1.46, "BEEF-vdW": -0.84}, {"member": "R = octyl", "rev-vdW-DF2": -1.67, "r²SCAN+rVV10": -1.77, "optB88-vdW": -1.9, "BEEF-vdW": -1.16}, {"member": "R = 1H,1H,2H,2H-perfluorodecyl", "rev-vdW-DF2": -1.69, "r²SCAN+rVV10": -2.0, "optB88-vdW": -2.17, "BEEF-vdW": -1.52}, {"member": "R = dodecyl", "rev-vdW-DF2": -2.04, "r²SCAN+rVV10": -2.16, "optB88-vdW": -2.4, "BEEF-vdW": -1.39}, {"member": "R = octadecyl", "rev-vdW-DF2": -2.56, "r²SCAN+rVV10": -2.69, "optB88-vdW": -3.14, "BEEF-vdW": -1.87}], "agreement": {"margin": 0.1, "all methods": {"on_each_member's_sign": {"agree": 6, "disagree": 0}, "on_each_pair's_order": {"agree": 11, "disagree": 1, "too_close_to_tell": 3}}, "r²SCAN+rVV10 against rev-vdW-DF2": {"on_each_member's_sign": {"agree": 6, "disagree": 0}, "on_each_pair's_order": {"agree": 13, "disagree": 0, "too_close_to_tell": 2}, "mean_difference": -0.162, "mean_absolute_difference_as_percent_of_the_mean_size": 8.9, "mean_absolute_difference_in_changes_between_members_as_percent_of_their_mean_size": 18.5}, "optB88-vdW against rev-vdW-DF2": {"on_each_member's_sign": {"agree": 6, "disagree": 0}, "on_each_pair's_order": {"agree": 12, "disagree": 0, "too_close_to_tell": 3}, "mean_difference": -0.27, "mean_absolute_difference_as_percent_of_the_mean_size": 17.1, "mean_absolute_difference_in_changes_between_members_as_percent_of_their_mean_size": 64.0}, "BEEF-vdW against rev-vdW-DF2": {"on_each_member's_sign": {"agree": 6, "disagree": 0}, "on_each_pair's_order": {"agree": 11, "disagree": 1, "too_close_to_tell": 3}, "mean_difference": 0.535, "mean_absolute_difference_as_percent_of_the_mean_size": 29.5, "mean_absolute_difference_in_changes_between_members_as_percent_of_their_mean_size": 49.5}}}, {"quantity": "the change of work function, in eV", "methods_and_checks": ["Plane-wave PAW DFT in VASP 6.6.1, at 0 K with no vibrations. rev-vdW-DF2 relaxed the structures, and r²SCAN+rVV10, optB88-vdW and BEEF-vdW are single points on those. These calculations missed our marks against measured monolayers, as their changes of work function are off by 69 to 87%, mostly too negative, and their energies are unchecked. A second, harder search of 55 random layers found a packing over 0.1 eV lower for 3 of them, by up to 0.3 eV (16%). It moved their changes of work function, which depend strongly on the packing, by about 0.14 eV (12%) on average, and by up to 1.6 eV."], "members": [{"member": "R = butyl", "rev-vdW-DF2": -2.68, "r²SCAN+rVV10": -2.79, "optB88-vdW": -2.67, "BEEF-vdW": -2.63}, {"member": "R = phenyl", "note": "Not every molecule has a bond to the face, going by distances. A ring has leant over, and binds the metal through its own carbons, so its values are unlike an upright layer's, which in BEEF-vdW is often the lower.", "rev-vdW-DF2": -2.07, "r²SCAN+rVV10": -2.2, "optB88-vdW": -2.03, "BEEF-vdW": -1.96}, {"member": "R = octyl", "rev-vdW-DF2": -2.64, "r²SCAN+rVV10": -2.73, "optB88-vdW": -2.62, "BEEF-vdW": -2.6}, {"member": "R = 1H,1H,2H,2H-perfluorodecyl", "rev-vdW-DF2": -1.46, "r²SCAN+rVV10": -1.56, "optB88-vdW": -1.44, "BEEF-vdW": -1.37}, {"member": "R = dodecyl", "rev-vdW-DF2": -2.7, "r²SCAN+rVV10": -2.8, "optB88-vdW": -2.68, "BEEF-vdW": -2.66}, {"member": "R = octadecyl", "rev-vdW-DF2": -2.65, "r²SCAN+rVV10": -2.75, "optB88-vdW": -2.64, "BEEF-vdW": -2.61}], "agreement": {"margin": 0.3, "all methods": {"on_each_member's_sign": {"agree": 6, "disagree": 0}, "on_each_pair's_order": {"agree": 9, "disagree": 0, "too_close_to_tell": 6}}, "r²SCAN+rVV10 against rev-vdW-DF2": {"on_each_member's_sign": {"agree": 6, "disagree": 0}, "on_each_pair's_order": {"agree": 9, "disagree": 0, "too_close_to_tell": 6}, "mean_difference": -0.105, "mean_absolute_difference_as_percent_of_the_mean_size": 4.4, "mean_absolute_difference_in_changes_between_members_as_percent_of_their_mean_size": 2.9}, "optB88-vdW against rev-vdW-DF2": {"on_each_member's_sign": {"agree": 6, "disagree": 0}, "on_each_pair's_order": {"agree": 9, "disagree": 0, "too_close_to_tell": 6}, "mean_difference": 0.02, "mean_absolute_difference_as_percent_of_the_mean_size": 0.8, "mean_absolute_difference_in_changes_between_members_as_percent_of_their_mean_size": 2.2}, "BEEF-vdW against rev-vdW-DF2": {"on_each_member's_sign": {"agree": 6, "disagree": 0}, "on_each_pair's_order": {"agree": 9, "disagree": 0, "too_close_to_tell": 6}, "mean_difference": 0.0617, "mean_absolute_difference_as_percent_of_the_mean_size": 2.6, "mean_absolute_difference_in_changes_between_members_as_percent_of_their_mean_size": 6.3}}}]}